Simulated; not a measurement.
{"subject": "The ideal tensile strength of the Σ3 (112)[1-10] symmetric tilt boundary of IrAl (CsCl type)", "series": ["Tensile strength of grain boundaries in IrAl (CsCl type): symmetric tilt about [1-10]", "Tensile strength of grain boundaries in IrAl (CsCl type): symmetric tilt about [-111]", "Tensile strength of grain boundaries in IrAl (CsCl type): the misorientation of the (111) twin, on other planes through [1-10]", "Tensile strength of the Σ3 (112)[1-10] symmetric tilt boundary in CsCl type crystals"], "method": "Plane-wave PAW DFT in VASP 6.6.1 (our patched build, which its runs name), at 0 K, without vibrations or spin–orbit coupling. A periodic bicrystal is stretched along its boundaries' normal, with its width held at the bulk's and no shear strain, and its atoms are relaxed at each step. The strength is the highest normal stress on that path. r²SCAN, PBEsol and RPBE each have a path of their own, on their own lattice and with their own random shaking. The cell is too small for a crack or a dislocation to start locally, so this is an ideal strength, far above a real one. The cell has 40 sites, is 4.2 Å across at its narrowest, and has two equivalent boundaries about 12 Å apart. Their starting form was proposed by a search on potentials, relaxed by DFT in our DFT code, and scaled to VASP's lattice. Strains count from that clean cell's height. The steps are of 3% strain, until the stress has fallen by a fifth, or for three steps after its highest. Two more, of 1.5% and 0.75%, then start from the highest point so far. Each step's start is shaken by 0.02 Å, and relaxed without symmetry, by an optimiser of ours, to 0.008 eV/Å, or until its stress is 30% under the highest. So a stress that is marked as not fully relaxed shows only where we stopped, and might have fallen to nothing. No test for saddles follows, and the highest point usually lies slightly past an instability. The perfect crystal is stretched along the same direction, but unshaken and in its smallest cell, so no slip or longer wave can lower its strength. The datasets are Al and Ir, the cutoff is 450 eV, and the Gaussian smearing is 0.15 eV. The bicrystal's mesh is 7×6×1. Stresses are corrected for the basis's own (Pulay) stress, which was found from the bulk's energies, and is +0.0 GPa in r²SCAN. The k-points that are listed for the lattice's runs are counted before the crystal's symmetry reduced them. The paths have no spin. r²SCAN's highest point is also solved from a start with parallel moments on its transition metals, though a rough first run in PBEsol can remove weak ones.", "known_errors": "In our tests, other shaking and a finer k-mesh changed 15 strengths of six boundaries by a median 2%, but one by over 10% (Cu with Bi), and moved Cu's stresses before the peak by up to 9% of its strength, and Al's by about 5%. Merely rerunning an Ir boundary that rearranges changed its strength by up to 12%. Doubling the cell's narrow side lowered the strength of Mo's Σ5 (310) by 11%, and made the Σ3 (111) of Mo and W give way sooner too, but didn't change that of NiAl's Σ5 (310). A second code, our DFT code, with the unstretched cell's height and shear relaxed, gave seven r²SCAN strengths from 5% lower to 0.5% higher. ", "lab_check": "Ideal strengths of grain boundaries have no lab check, as real ones fail from flaws at far lower stresses.", "the_perfect_crystal": {"strain_percent_and_stress_GPa": {"r²SCAN": [[0.0, 0.1], [3.0, 11.2], [6.0, 18.9], [9.0, 24.9], [12.0, 29.0], [15.0, 31.6], [18.0, 33.4], [21.0, 34.5], [24.0, 35.0], [27.0, 35.1], [27.75, 35.1], [28.5, 35.1], [30.0, 35.0], [33.0, 34.6], [36.0, 34.2]], "PBEsol": [[0.0, 0.0], [3.0, 10.6], [6.0, 18.1], [9.0, 23.9], [12.0, 27.8], [15.0, 30.4], [18.0, 32.2], [21.0, 33.5], [24.0, 34.1], [27.0, 34.4], [30.0, 34.4], [30.75, 34.4], [31.5, 34.4], [33.0, 34.3], [36.0, 34.1], [39.0, 33.9]], "RPBE": [[0.0, 0.1], [3.0, 9.2], [6.0, 15.9], [9.0, 20.9], [12.0, 24.3], [15.0, 26.4], [18.0, 28.0], [21.0, 29.0], [24.0, 29.5], [27.0, 29.6], [28.5, 29.7], [29.25, 29.7], [30.0, 29.6], [33.0, 29.5], [36.0, 29.3]]}, "strength_GPa": {"r²SCAN": 35.1, "PBEsol": 34.4, "RPBE": 29.7}, "r²SCAN_at_the_highest_stress": {"mean_sideways_stress_GPa": 24.3, "shear_stress_on_the_plane_GPa": 1.9}}, "the_boundary": {"strain_percent_and_stress_GPa": {"r²SCAN": [[0.0, 0.0], [3.0, 11.1], [6.0, 19.2], [9.0, 25.2], [12.0, 29.4], [13.5, 30.9], [14.25, 20.6, "not fully relaxed"], [15.0, 20.5, "not fully relaxed"]], "PBEsol": [[0.0, 0.1], [3.0, 10.8], [6.0, 18.6], [9.0, 24.3], [12.0, 28.4], [13.5, 29.9], [14.25, 20.6, "not fully relaxed"], [15.0, 17.9, "not fully relaxed"]], "RPBE": [[0.0, 0.0], [3.0, 9.4], [6.0, 16.3], [9.0, 21.3], [12.0, 24.8], [13.5, 26.1], [14.25, 17.9, "not fully relaxed"], [15.0, 16.2, "not fully relaxed"]]}, "strength_GPa": {"r²SCAN": 30.9, "PBEsol": 29.9, "RPBE": 26.1}, "r²SCAN_at_the_highest_stress": {"mean_sideways_stress_GPa": 16.9, "shear_stress_on_the_plane_GPa": 0.1}, "r²SCAN_structures": {"most_stretched_bond": {"atoms": "Ir–Ir", "length_A": {"at_0_percent": 2.73, "at_the_highest_stress": 3.19}, "its_nearer_atom_from_a_boundary_A": 1.4}, "roomiest_hole": {"at_0_percent": {"radius_to_the_nearest_nucleus_A": 1.9, "that_atom's_first_distance_from_a_boundary_A": 1}, "at_the_highest_stress": {"radius_to_the_nearest_nucleus_A": 2.0, "that_atom's_first_distance_from_a_boundary_A": 1}, "at_15_percent_not_fully_relaxed": {"radius_to_the_nearest_nucleus_A": 2.6, "that_atom's_first_distance_from_a_boundary_A": 1}}, "largest_sideways_slip_between_neighbours_A": {"at_the_highest_stress": 0.1, "at_15_percent_not_fully_relaxed": 1.6}}}, "result": {"strength_GPa": {"r²SCAN": 30.9, "PBEsol": 29.9, "RPBE": 26.1}, "change_from_the_perfect_crystal_percent": {"r²SCAN": -12.0, "PBEsol": -13.0, "RPBE": -12.1}, "agreement": "The methods span 16% of the highest strength. In r²SCAN, PBEsol and RPBE it's weaker than the perfect crystal."}, "structure": {"about": "The bicrystal at its highest stress, relaxed in r²SCAN, in Cartesian Å. Its boundaries began near 0.5 and 0.0 of its height.", "cell": [[4.234, 0.0, 0.0], [0.0, 5.186, 0.0], [0.0, 0.0, 28.136]], "atoms": ["Al 2.13 4.50 0.01", "Ir 2.12 1.93 -0.02", "Al 0.01 1.03 1.53", "Ir 0.01 3.61 1.59", "Al 2.12 2.70 2.88", "Ir 2.12 0.12 2.91", "Al 0.01 4.38 4.26", "Ir 0.01 1.79 4.30", "Al 2.12 0.89 5.65", "Ir 2.12 3.49 5.67", "Al 0.01 2.59 7.04", "Ir 0.01 0.00 7.04", "Ir 2.12 1.69 8.42", "Al 2.12 4.29 8.43", "Ir 0.01 3.39 9.78", "Al 0.01 0.80 9.82", "Ir 2.12 5.06 11.18", "Al 2.12 2.48 11.20", "Ir 0.01 1.58 12.49", "Al 0.01 4.16 12.54", "Al 2.12 0.69 14.07", "Ir 2.12 3.26 14.08", "Al 0.00 4.16 15.61", "Ir 0.00 1.58 15.66", "Al 2.12 2.49 16.94", "Ir 2.12 5.07 16.98", "Al 0.01 0.81 18.32", "Ir 0.00 3.40 18.37", "Al 2.12 4.30 19.71", "Ir 2.12 1.70 19.73", "Al 0.01 2.60 21.10", "Ir 0.01 0.01 21.10", "Ir 2.12 3.50 22.48", "Al 2.12 0.90 22.50", "Ir 0.01 1.80 23.84", "Al 0.01 4.39 23.88", "Ir 2.12 0.13 25.23", "Al 2.12 2.71 25.26", "Ir 0.01 3.62 26.54", "Al 0.01 1.04 26.60"]}, "run_times": ["r²SCAN stresses of the perfect crystal, for its lattice, in VASP (2 atoms): 94 s on 16 vCPUs (AMD EPYC).", "PBEsol stresses of the perfect crystal, for its lattice, in VASP (2 atoms): 38 s on 16 vCPUs (AMD EPYC).", "RPBE stresses of the perfect crystal, for its lattice, in VASP (2 atoms): 53 s on 16 vCPUs (Intel Xeon).", "r²SCAN relaxation in VASP, 8 runs (40 atoms): 459 to 2,649 s each on 32 vCPUs (AMD EPYC, Intel Xeon).", "r²SCAN single point from other starting moments in VASP (40 atoms): 569 s on 32 vCPUs (AMD EPYC).", "PBEsol relaxation in VASP, 8 runs (40 atoms): 207 to 1,782 s each on 32 vCPUs (AMD EPYC, Intel Xeon).", "RPBE relaxation in VASP, 8 runs (40 atoms): 212 to 1,114 s each on 32 vCPUs (AMD EPYC, Intel Xeon).", "r²SCAN relaxation in VASP, 15 runs (2 atoms): 52 to 99 s each on 16 vCPUs (AMD EPYC, Intel Xeon).", "r²SCAN single point from other starting moments in VASP (2 atoms): 187 s on 16 vCPUs (AMD EPYC).", "PBEsol relaxation in VASP, 16 runs (2 atoms): 22 to 35 s each on 16 vCPUs (AMD EPYC, Intel Xeon).", "RPBE relaxation in VASP, 15 runs (2 atoms): 25 to 60 s each on 16 vCPUs (AMD EPYC, Intel Xeon)."]}